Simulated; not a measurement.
{"formula": "Sr4Rh2TiO9", "space_group": "P321", "property": "orbital make-up of the electronic states", "method": {"name": "r²SCAN, with Löwdin's projections of the states", "program": "our DFT code", "known_error": "In our tests on 61 crystals, our DFT code and VASP agreed within 0.05 eV on a centre and 1 point on a share nine times in ten, but another choice of orbitals often changes a share by 10 to 60% of itself, and typically moves a centre by 0.1 eV, or by 0.3 for an early metal's d and 0.7 for a metal's p."}, "notes": ["Our DFT code projects the states on free atoms' orbitals, made orthogonal by Löwdin's method, and our own script averages over energy, so counts and shares are approximate.", "A shell's centre is the mean energy of the middle 80% of its filled states, over all its element's atoms, and its marks are the means around their 10% and 90% points. Its count includes its share of the bonds, so a formally empty shell has one too.", "What a shell has below the lowest energy that is counted, as in the 2s bands of N, O and F, is left out, so its count can be short.", "Energies are from the valence-band top, and states are counted down to −12 eV. A shell may have gaps between its marks, so its centre is a mean and needn't be a level. Weight in a distant band can pull a mark far out, and the centre too.", "The shares of the highest filled and the lowest empty state are means over any states that are degenerate with them. Those within 0.3 eV can differ, since a flatter band nearby can outweigh that state.", "The rest of the states lies in shells that aren't named, such as most elements' outer s, or in no orbital, as between the atoms. Most metals' empty p shells aren't projected on, so their neighbours' counts and shares take in part of that weight.", "The empty d shell of Sr is projected on for the shares, and not for the counts.", "The d shell of Sr is wide enough to take in part of the neighbours' states, so its weight in the filled states can be too high.", "The remaining notes are on the crystal's structure and ground state.", "In our tests on compounds of Rh, Ir, Pd, Pt or Au with oxygen or a halogen, the gap in r²SCAN was typically 30 to 50% narrower than HSE06's, which may itself be too wide."], "structure": {"cell": {"a": 9.613, "c": 8.057}, "sites": [["Sr", "3e", 0.3699, 0, 0], ["Sr", "3f", 0.323, 0, 0.5], ["Sr", "6g", 0.0337, 0.7011, 0.7548], ["Rh", "2c", 0, 0, 0.33], ["Rh", "2d", "1/3", "2/3", 0.5603], ["Rh", "2d", "1/3", "2/3", 0.9007], ["Ti", "1a", 0, 0, 0], ["Ti", "2d", "1/3", "2/3", 0.2351], ["O", "3f", 0.8406, 0, 0.5], ["O", "6g", 0.0054, 0.1601, 0.1631], ["O", "6g", 0.1595, 0.5145, 0.7318], ["O", "6g", 0.1829, 0.6831, 0.0654], ["O", "6g", 0.1959, 0.6975, 0.3931]], "relaxed_in": "r²SCAN", "starting_structure": "a guess, made by putting other elements into another crystal's structure, and relaxing or resizing it with learned potentials"}, "values": {"filled_shells": {"Rh 4d": {"electrons_per_atom": 7.3, "centre_eV": -2.69, "lower_mark_eV": -5.7, "upper_mark_eV": -0.2}, "Ti 3d": {"electrons_per_atom": 2.0, "centre_eV": -4.14, "lower_mark_eV": -5.6, "upper_mark_eV": -1.7}, "O 2p": {"electrons_per_atom": 5.1, "centre_eV": -3.63, "lower_mark_eV": -5.5, "upper_mark_eV": -1.6}}, "shares_within_0.3_eV_of_the_valence_band_top_percent": {"Rh 4d": 62, "O 2p": 33, "Sr 4d": 2, "Ti 3d": 1, "the rest": 2}, "shares_within_0.3_eV_of_the_conduction_band_bottom_percent": {"Ti 3d": 35, "Rh 4d": 31, "O 2p": 22, "Sr 4d": 6, "the rest": 6}, "shares_of_the_highest_filled_state_percent": {"Rh 4d": 67, "O 2p": 31, "Sr 4d": 1, "the rest": 1}, "shares_of_the_lowest_empty_state_percent": {"Rh 4d": 48, "O 2p": 24, "Ti 3d": 14, "Sr 4d": 5, "the rest": 9}}, "ground_state": {"method": "r²SCAN", "program": "our DFT code", "energy_above_hull_meV_per_atom": 0, "magnetic_order": "none"}, "run_times": {"this_property": ["Our DFT code, r²SCAN single point with density of states, 2 runs (48 atoms, 3×3×3 k-mesh, 7×7×7 k-mesh for the density of states): 3.7 min each on 16 vCPUs (AMD EPYC).", "Of these, the runs added for the analysis of the shells (methods run: r²SCAN) used 59 vCPU-minutes.", "Of these, the runs added for the analysis of the band edges (methods run: r²SCAN) used 59 vCPU-minutes.", "A calculation may also rest on runs that weren't added for it."]}}